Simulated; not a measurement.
{"film": "amorphous In–Zn oxide (In:Zn = 1:1)", "defect": "one added O", "series": "Added O atoms in amorphous In–Zn oxide (In:Zn = 1:1), from site to site", "method": "Plane-wave PAW DFT in our DFT code, at the one k-point (¼, ¼, ¼) and at the film's own fixed lattice. r²SCAN found the structures, with the middle of a smooth cutoff at 330 eV in the searches and then at 540 eV. HSE06, DD-PBE0 and HISS are single points at those structures, at 510 eV. DD-PBE0 has 1/ε∞ = 0.248 of exact exchange, by the film's calculated ε∞, and HISS is a double range-separated hybrid. An even number of electrons was relaxed without spin, and then tested for a lower magnetic state in r²SCAN, but in the hybrids only at a peroxide's saddles with a narrow gap. \"HSE06, relaxed\" is no single point, but has each structure converged again in HSE06. At each charge DFT relaxed starting structures about the site. Where a first round of those gave a form of the wanted sort, with an even number of electrons, a learned potential proposed more. The lowest form of that sort was taken, which needn't be the lowest in the cell. Where hops were searched, it then settled, step by step, into any lower minimum that it reaches with its charge kept, either over less than 0.2 eV or, if that minimum is no hop away, by a way no higher than its lowest hop. The film wasn't annealed about it. At −2 the added O is an oxide ion like the rest, and is taken to be the one that is left over when all O are matched to the perfect film's sites by the least movement. At 0 two O are bonded, as a peroxide. The first starts lay within about 3.5 Å of the chosen O, and were followed wherever they relaxed to. The charge −1, which has one hole within 4.2 Å of the added O, was searched from their forms. A single hole counts as trapped if two atoms have at least 0.45 of its spin in r²SCAN, by Hirshfeld's moments. r²SCAN tends to spread a hole, and to distort the film too little about it. It may find none where a hybrid would, and the hybrids' single points may bind one too weakly. That, or a missed form, would make the correlation energy U too low. So a hole was also relaxed in HSE06 directly, with the metals pushed back from one O near the defect, and the spin set there. It began from r²SCAN's lowest minimum, or from the form with no hole, and r²SCAN's starts may include its result. In \"HSE06, relaxed\", levels and comparisons between sites take the lower of the two forms, unless that hole went over 4.2 Å away. Where it's over 0.1 eV the lower, those comparisons leave out the other methods' values that involve this charge, as a film's means always do. They leave out those values in every method where HSE06's hole didn't stay at the defect, and r²SCAN's lies over 0.2 eV above one that spread or went elsewhere. A hop moves the defect by over 1.5 Å, or changes which anions are bonded to each other. It keeps its charge all the way, and in r²SCAN has a barrier back of at least 0.15 eV. Ways on which the charge leaves for a band weren't aimed at, and don't count. An oxide ion often moves by pushing on the next, so any O within 3 Å of it may make that move. But where the spare's own place moves no more than 1.5 Å, it's called a rearrangement, and isn't ranked among the ion's hops. A peroxide's paths were searched without spin, so a lower one on which its two holes part would be missed. A hop's barrier is r²SCAN's highest saddle over the start, with no zero-point energy or correction for images. Where it has several, those within 0.1 eV of that one were tested too, and some lower ones, as where its prefactor is large. So was every saddle at which a peroxide's bond is over 1.6 Å long, or shared with a third O, as the hybrids raise those. Its rate adds the waiting time over any of them that lengthens the wait by a quarter or more in some method. An untested one may still be the slowest. A rate is along that one way, and counts no time in any minimum but the start. A hop's end may fall further. A single hop may be undone, so these aren't the activation energies of diffusion. Climbing-image nudged elastic bands (NEBs) ran towards the likeliest neighbouring minima. A saddle was sought at each hump, and any that converged was relaxed down both sides, until saddles, or NEBs with no hump, joined the two ends, or a few rounds had run. The lowest hops found are given, with each sort of end in turn. Rates are from harmonic transition-state theory with quantum modes and no thermal expansion, times Skodje and Truhlar's tunnelling factor for a parabolic barrier. A prefactor is one saddle's rate divided by exp(−barrier/kT), so it includes the zero-point energy, which the barrier leaves out. Every method's rate has r²SCAN's prefactor, in which any other mode within 15 cm⁻¹ of zero counts as 15. The modes are the whole cell's, at the lower cutoff. Structures and charges are r²SCAN's. A way that was still unjoined after a few rounds of NEBs was dropped, unless those put it under every joined hop, in which case more were run. In, Ga and Zn count as bonded to O, F or N within 2.65, 2.35 and 2.5 Å, and to Cl within 0.35 more. Two anions are bonded within 2.1 Å, or 2.3 with Cl. A metal's count of O leaves out an added O₂. Its bond to O is broken or made if it passes that length by 0.15 Å on both sides.", "film's_making": "The film is modelled by 7 cubic, periodic and stoichiometric cells of 162 atoms, with no surface and no hydrogen of their own. A learned potential cooled each from a melt, at 10 K/ps from 1,900 to 700 K, at no pressure. 5 more of this film's cells were dropped for beginning to crystallise. r²SCAN relaxed the cells to zero pressure, though a cube keeps a shear stress of about 1 GPa, and aged them: it put a vacancy (neutral, and +2) or a proton at each O, or a hydride beside each metal atom, relaxed, undid that and relaxed again, and kept any form that was over 0.04 eV lower with no O–O or metal–metal bond. A wider search can still find lower ones. A sputtered or ALD film isn't made so, and its structure may differ.", "known_errors": "At 14 sites of seven such defects in two compositions, r²SCAN's search was repeated with about twice the starts and paths. Two, of F and Cl in an O's place, found lower starts and hadn't ended. Of the others' 14 lowest barriers, eight stayed within 0.05 eV, and six fell, by 3 to 23%, so a lower hop is often missed. Converged again in cells four times as large, in r²SCAN at the lower cutoff, 13 barriers moved by 0.06 eV (root mean square; 4% of their mean), and one of them by about 20%. Another, which moves 26 atoms, didn't converge there. At the same structures, 94 r²SCAN barriers, none of them O₂'s, differed in VASP by 0.05 eV (root mean square; 4% of their mean), and the oxide ion's by 9%. Against the RPA at the same structures, 131 barriers of F, Cl, N₂ and the oxide ion differed by 8% in r²SCAN, 4% in HSE06, 5% in DD-PBE0 and 14% in HISS (root mean squares, over their mean of 1.3 eV). But 31 of a peroxide were on average 5% under the RPA's in r²SCAN, and 28% over it in HSE06, 33% in DD-PBE0 and 55% in HISS. These defects' prefactors weren't tested, and nor was the harmonic approximation.", "lab_check": "We know of no measured barrier or rate that is surely this defect's, so these values are unchecked.", "cell": {"atoms": "In36 Zn36 O90", "side_Å": 12.77, "film's_density_g/cm³": 6.32}, "site": "cell 2, site 93, an O that was chosen at random, apart from its cell's others", "charges": [{"charge": "−2", "start": {"it_is": "an oxide ion", "its_anions": [{"atom": "O", "its_metals_(and_how_many_O_each_has)": "Zn at 1.99 Å (5 O), In at 2.16 Å (6 O), In at 2.19 Å (5 O), In at 2.20 Å (5 O)", "Bader_charge_e": -1.29}]}, "other_charges'_lowest_forms,_with_electrons_at_the_conduction_edge": {"0": {"away_Å": 2.2, "over_this_start,_with_that_move_but_no_barrier_eV": {"r²SCAN": 1.3, "HSE06": 1.58, "DD-PBE0": 2.17, "HISS": 2.38, "HSE06, relaxed": 1.64}}, "−1": {"away_Å": 0.1, "over_this_start,_with_that_move_but_no_barrier_eV": {"HSE06, relaxed": 1.28}}}, "search": "22 relaxations at neighbouring places, 23 NEBs and 15 saddles, some of which may be the same", "hops": [{"hop": "the spare oxide ion moves on", "the_spare's_place_moves,_whichever_O_takes_it,_by_Å": 3.16, "saddles_on_the_way": 2, "film's_change": {"furthest_move": "O by 2.08 Å", "move_over_0.5_Å": "3 O and 1 In", "bonds_broken": "3 In–O and 2 Zn–O", "bonds_made": "2 In–O and 1 Zn–O"}, "saddle": {"its_unstable_mode_moves_most": "O", "moving_O's_metals": "Zn at 1.89 Å (4 O), In at 2.13 Å (6 O), In at 2.61 Å (5 O)", "atoms_within_3.5_Å_of_the_moving_O_xyz": "O 0.00 0.00 0.00; Zn -1.62 0.94 0.30; In 1.11 -1.60 0.86; Zn -1.12 -2.19 -0.82; In 0.92 1.15 2.16; O 0.19 -0.80 2.68; In 0.85 2.43 -1.20; O 1.90 -1.90 -1.12; O -1.02 1.84 2.06; O -1.16 2.62 -0.74; O 2.56 0.02 1.54; O 0.80 1.02 -2.83; O -0.89 -1.62 -2.58; O 2.82 1.66 -0.89; In 2.58 -0.11 -2.27; Zn -0.90 0.16 -3.35", "imaginary_wavenumber_cm⁻¹": 170}, "end": {"it_is": "an oxide ion", "its_anions": [{"atom": "O", "its_metals_(and_how_many_O_each_has)": "In at 2.07 Å (5 O), In at 2.10 Å (4 O), In at 2.25 Å (6 O)", "Bader_charge_e": -1.29}]}, "end_over_the_start_eV": {"r²SCAN": 0.69, "HSE06": 0.74, "DD-PBE0": 0.74, "HISS": 0.81, "HSE06, relaxed": 0.75}, "barrier_eV": {"r²SCAN": 1.07, "HSE06": 1.18, "DD-PBE0": 1.18, "HISS": 1.33, "HSE06, relaxed": 1.19}, "barrier's_range_across_methods": {"eV": 0.26, "percent_of_their_mean": 22}, "zero-point_change_eV": -0.03, "rates": {"100 °C": {"prefactor_THz": 11.0, "log10_of_the_rate_per_second": {"r²SCAN": -1.4, "HSE06": -2.9, "DD-PBE0": -2.9, "HISS": -4.9, "HSE06, relaxed": -3.0}, "range_in_decades": 3.5}, "250 °C": {"prefactor_THz": 9.9, "log10_of_the_rate_per_second": {"r²SCAN": 2.7, "HSE06": 1.7, "DD-PBE0": 1.7, "HISS": 0.2, "HSE06, relaxed": 1.6}, "range_in_decades": 2.5}, "400 °C": {"prefactor_THz": 9.6, "log10_of_the_rate_per_second": {"r²SCAN": 5.0, "HSE06": 4.2, "DD-PBE0": 4.2, "HISS": 3.0, "HSE06, relaxed": 4.1}, "range_in_decades": 2.0}}}, {"hop": "the spare oxide ion moves on", "the_spare's_place_moves,_whichever_O_takes_it,_by_Å": 6.71, "saddles_on_the_way": 2, "film's_change": {"furthest_move": "O by 2.39 Å", "move_over_0.5_Å": "5 O, 2 Zn and 1 In", "bonds_broken": "3 In–O and 5 Zn–O", "bonds_made": "5 In–O and 4 Zn–O"}, "saddle": {"its_unstable_mode_moves_most": "O", "moving_O's_metals": "Zn at 1.90 Å (4 O), In at 2.02 Å (6 O), In at 2.45 Å (6 O), In at 2.48 Å (5 O)", "atoms_within_3.5_Å_of_the_moving_O_xyz": "O 0.00 0.00 0.00; Zn -1.26 -1.07 0.95; In 0.99 1.00 -1.44; In -0.61 1.91 1.41; In 1.70 0.07 1.81; O -0.41 -0.01 2.48; O 1.47 1.96 0.84; O 1.11 -0.67 -2.77; O 3.09 -0.05 -0.69; O -0.50 2.37 -2.21; O -2.67 1.56 1.10; O -0.60 -2.93 1.37; O -3.13 -1.31 0.55", "imaginary_wavenumber_cm⁻¹": 99}, "end": {"it_is": "an oxide ion", "its_anions": [{"atom": "O", "its_metals_(and_how_many_O_each_has)": "Zn at 1.89 Å (5 O), In at 2.18 Å (6 O), In at 2.22 Å (6 O)", "Bader_charge_e": -1.27}]}, "end_over_the_start_eV": {"r²SCAN": 0.77, "HSE06": 0.94, "DD-PBE0": 0.94, "HISS": 1.12, "HSE06, relaxed": 0.93}, "barrier_eV": {"r²SCAN": 1.41, "HSE06": 1.5, "DD-PBE0": 1.49, "HISS": 1.51, "HSE06, relaxed": 1.49}, "barrier's_range_across_methods": {"eV": 0.1, "percent_of_their_mean": 7}, "zero-point_change_eV": 0.01, "rates": {"100 °C": {"prefactor_THz": 7.8, "log10_of_the_rate_per_second": {"r²SCAN": -6.1, "HSE06": -7.3, "DD-PBE0": -7.3, "HISS": -7.5, "HSE06, relaxed": -7.3}, "range_in_decades": 1.4}, "250 °C": {"prefactor_THz": 9.1, "log10_of_the_rate_per_second": {"r²SCAN": -0.6, "HSE06": -1.4, "DD-PBE0": -1.4, "HISS": -1.6, "HSE06, relaxed": -1.4}, "range_in_decades": 1.0}, "400 °C": {"prefactor_THz": 9.8, "log10_of_the_rate_per_second": {"r²SCAN": 2.5, "HSE06": 1.8, "DD-PBE0": 1.8, "HISS": 1.7, "HSE06, relaxed": 1.8}, "range_in_decades": 0.8}}}], "barriers_of_the_other_hops_that_were_found,_in_r²SCAN_at_the_lower_cutoff_eV": [1.59, 1.67, 2.0]}, {"charge": "0", "start": {"it_is": "a peroxide ion", "bonds": ["O–O at 1.483 Å"], "its_anions": [{"atom": "O", "its_metals_(and_how_many_O_each_has)": "Zn at 2.01 Å (4 O), Zn at 2.08 Å (4 O), In at 2.22 Å (6 O)", "Bader_charge_e": -0.74}, {"atom": "O", "its_metals_(and_how_many_O_each_has)": "In at 2.15 Å (6 O), In at 2.50 Å (5 O)", "Bader_charge_e": -0.69}]}, "other_charges'_lowest_forms,_with_electrons_at_the_conduction_edge": {"−1": {"away_Å": 2.3, "over_this_start,_with_that_move_but_no_barrier_eV": {"HSE06, relaxed": -0.35}}, "−2": {"away_Å": 2.2, "over_this_start,_with_that_move_but_no_barrier_eV": {"r²SCAN": -1.3, "HSE06": -1.58, "DD-PBE0": -2.17, "HISS": -2.38, "HSE06, relaxed": -1.64}}}, "search": "36 relaxations at neighbouring places, 19 NEBs and 19 saddles, some of which may be the same", "hops": [{"hop": "the O–O bond passes to another pair of O", "saddles_on_the_way": 2, "film's_change": {"furthest_move": "O by 1.41 Å", "move_over_0.5_Å": "2 O, 1 In and 1 Zn", "bonds_made": "1 In–O and 1 Zn–O"}, "saddle": {"its_unstable_mode_moves_most": "O", "bonds": ["O–O at 1.860 Å"], "its_anions": [{"atom": "O", "its_metals_(and_how_many_O_each_has)": "In at 2.16 Å (6 O), In at 2.25 Å (6 O), In at 2.27 Å (6 O), In at 2.58 Å (6 O)", "Bader_charge_e": -0.98}, {"atom": "O", "its_metals_(and_how_many_O_each_has)": "In at 2.08 Å (6 O), In at 2.29 Å (6 O)", "Bader_charge_e": -0.68}], "moving_O's_metals": "In at 2.08 Å (6 O), In at 2.29 Å (6 O)", "atoms_within_3.5_Å_of_the_moving_O_xyz": "O 0.00 0.00 0.00; O 1.72 -0.66 -0.21; In 1.37 1.57 -0.05; O -1.79 1.06 0.34; In 0.14 -2.12 -0.87; O -1.93 -1.77 -0.73; Zn -2.51 0.11 -1.18; O 1.13 1.95 2.02; O 0.22 2.98 -1.14; O 1.92 1.08 -2.48; O 0.95 -3.17 0.74; In 2.56 -1.75 1.46", "imaginary_wavenumber_cm⁻¹": 294}, "end": {"it_is": "a peroxide ion", "bonds": ["O–O at 1.519 Å"], "its_anions": [{"atom": "O", "its_metals_(and_how_many_O_each_has)": "In at 2.15 Å (6 O), In at 2.36 Å (6 O), In at 2.37 Å (6 O)", "Bader_charge_e": -0.76}, {"atom": "O", "its_metals_(and_how_many_O_each_has)": "In at 2.11 Å (6 O), In at 2.17 Å (5 O)", "Bader_charge_e": -0.7}]}, "end_over_the_start_eV": {"r²SCAN": 0.56, "HSE06": 0.6, "DD-PBE0": 0.61, "HISS": 0.69, "HSE06, relaxed": 0.6}, "barrier_eV": {"r²SCAN": 1.02, "HSE06": 1.39, "DD-PBE0": 1.41, "HISS": 1.77, "HSE06, relaxed": 1.39}, "barrier's_range_across_methods": {"eV": 0.75, "percent_of_their_mean": 54}, "zero-point_change_eV": -0.06, "rates": {"100 °C": {"prefactor_THz": 42.0, "log10_of_the_rate_per_second": {"r²SCAN": -0.1, "HSE06": -5.2, "DD-PBE0": -5.4, "HISS": -10.3, "HSE06, relaxed": -5.2}, "range_in_decades": 10.2}, "250 °C": {"prefactor_THz": 32.0, "log10_of_the_rate_per_second": {"r²SCAN": 3.7, "HSE06": 0.1, "DD-PBE0": -0.1, "HISS": -3.6, "HSE06, relaxed": 0.1}, "range_in_decades": 7.3}, "400 °C": {"prefactor_THz": 28.0, "log10_of_the_rate_per_second": {"r²SCAN": 5.8, "HSE06": 3.0, "DD-PBE0": 2.9, "HISS": 0.2, "HSE06, relaxed": 3.0}, "range_in_decades": 5.6}}}], "barriers_of_the_other_hops_that_were_found,_in_r²SCAN_at_the_lower_cutoff_eV": [1.33, 1.41, 1.5, 1.56, 1.71, 1.95], "notes": ["In r²SCAN, HSE06, DD-PBE0, HISS and relaxed HSE06, another charge's lowest form lies under the top of every hop that was found, so it may sooner change its charge in a film that has free electrons. Doing so in place may take more."]}], "note_on_the_runs": "A run of rough relaxations has up to four, with the time of all and the steps of the longest.", "run_times": ["rough r²SCAN relaxations of a search, in our DFT code, 15 runs (163 atoms): 259 to 1,573 s each on 4 vCPUs (AMD EPYC, Intel Xeon).", "rough r²SCAN bands, with their saddles and descents, in our DFT code, 42 runs (163 atoms): 165 to 4,592 s each on 4 vCPUs (AMD EPYC, AMD EPYC 9755, Intel Xeon).", "r²SCAN saddle search and single point, in our DFT code, 3 runs (163 atoms): 260 to 832 s each on 8 vCPUs (AMD EPYC, AMD EPYC 9755, Intel Xeon).", "single points in HSE06, DD-PBE0, HISS, with the search for lower states, in our DFT code, 6 runs (163 atoms): 37 to 52 s each on one H100.", "HSE06 saddle search and single point, in our DFT code, 3 runs (163 atoms): 28 to 36 s each on one H100.", "r²SCAN relaxation and single point, in our DFT code, 3 runs (163 atoms): 255 to 271 s each on 8 vCPUs (AMD EPYC, AMD EPYC 9755).", "HSE06 relaxation and single point, in our DFT code, 3 runs (163 atoms): 21 to 31 s each on one H100.", "the whole cell's rough r²SCAN force constants, by finite differences, in our DFT code, 5 runs (163 atoms): 159 to 265 s each on one H100."]}